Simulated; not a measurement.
{"formula": "La3CmO4Cl4", "space_group": "Pmm2", "property": "altermagnetism and spin splitting", "method": {"name": "r²SCAN", "program": "dft", "known_error": "Its classing of a given order agreed with a second analysis for all 137 antiferromagnets in our tests, so it is as sure as the calculated order and structure."}, "notes": ["The values leave out spin–orbit coupling.", "The remaining notes are on the crystal's structure and ground state.", "Nearly all the compounds of Cm from which the hull is built are copies of like elements' compounds, so a missing competing phase is likelier than usual.", "The gap in r²SCAN is typically 20 to 30% too narrow, by our tests.", "With spin–orbit coupling a gap in r²SCAN is usually too narrow, so it needn't be nearer the real one than the gap without.", "r²SCAN can choose the wrong magnetic order, or give one to a crystal that really has none."], "values": {"is_altermagnet": false, "largest_spin_moment_within_a_sphere_μB": 6.37}, "structure": {"cell": {"a": 4.088, "b": 8.171, "c": 6.918}, "sites": [["La", "1a", 0, 0, 0], ["La", "2h", 0.5, 0.2515, 0.3527], ["Cm", "1b", 0, 0.5, 0.0075], ["O", "1c", 0.5, 0, 0.1769], ["O", "1d", 0.5, 0.5, 0.1736], ["O", "2g", 0, 0.2544, 0.1756], ["Cl", "1a", 0, 0, 0.5449], ["Cl", "1b", 0, 0.5, 0.5514], ["Cl", "2h", 0.5, 0.2529, 0.8104]], "relaxed_in": "r²SCAN", "starting_structure": "a guess, made by putting other elements into another crystal's structure, with its cell estimated from like compounds, by learned potentials and a fit to DFT's volumes"}, "ground_state": {"method": "r²SCAN", "program": "dft", "energy_above_hull_meV_per_atom": 4, "magnetic_order": "antiferromagnetic"}, "notes_on_the_results": {"notes": ["In the calculated order, spins are opposed in all of the Cm–Cm pairs at 4.09 Å. The real crystal's pattern can be another.", "It isn't an altermagnet, since a translation takes one spin's atoms to the other's, which makes the two spins' bands the same at every k-point. None of the orders that were searched is one."]}}